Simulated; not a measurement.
{"formula": "Na2AlBr5", "space_group": "Cmcm", "property": "effective masses", "method": {"name": "r²SCAN+rVV10 without spin–orbit coupling or phonons, as the bare bands' conductivity masses, averaged over each edge's carriers at 300 K", "program": "The DFT code and BoltzTraP2 26.3.1", "known_error": "We have no test on bands as narrow as its holes', whose masses depend strongly on the functional, and whose real carriers often hop as small polarons, while in our tests the electrons' masses of 12 semiconductors were 8% off HSE06's."}, "notes": ["A carrier's mass is the harmonic mean over directions.", "The distance to the next band is the least at one k-point, among the states within 0.1 eV of the edge.", "Coordinates of k are in the reciprocal axes of the conventional cell.", "The remaining notes are on the crystal's structure and ground state.", "The gap of a halide in r²SCAN+rVV10 is typically 25 to 35% too narrow, by our tests."], "structure": {"cell": {"a": 5.558, "b": 13.266, "c": 12.963}, "sites": [["Na", "8f", 0, 0.1621, 0.0743], ["Al", "4c", 0, 0.8142, 0.25], ["Br", "4c", 0, 0.3012, 0.25], ["Br", "8f", 0, 0.0585, 0.6187], ["Br", "8f", 0, 0.3184, 0.6143]], "relaxed_in": "r²SCAN+rVV10", "starting_structure": "a guess, made by putting other elements into a known structure and scaling its cell"}, "values": {"electron_mass_mₑ": 0.51, "electron_masses_by_direction_mₑ": {"along c": 0.44, "along a": 0.47, "along b": 0.65}, "electron_density_of_states_mass_mₑ": 0.49, "effective_density_of_conduction_states_at_300_K_per_cm3": 8.6e+18, "conduction_bottom_at": "Γ", "distance_to_the_next_conduction_band_eV": 0.45, "hole_mass_mₑ": 5.9, "hole_masses_by_direction_mₑ": {"along b": 3.3, "along a": 6.8, "along c": 17}, "hole_density_of_states_mass_mₑ": 13, "effective_density_of_valence_states_at_300_K_per_cm3": 1.1e+21, "valence_top_at": "zone-boundary point k = (0.5, 0.5, 0)", "distance_to_the_next_valence_band_eV": 0.0}, "ground_state": {"method": "r²SCAN+rVV10", "program": "dft", "energy_above_hull_meV_per_atom": 122, "magnetic_order": "none"}, "notes_on_the_results": {"notes": ["The valence band comes within 0.02 eV of its top at Γ too."]}, "run_times": {"this_property": ["r²SCAN+rVV10 single point with band energies, 5 runs (16 atoms, 24 k-points): from 13 s (bands at 34 k-points) to 70 s (bands at 210 k-points) on 16 vCPUs (Intel Xeon), summing to 2.9 min.", "BoltzTraP2, band interpolation and Boltzmann transport (16 atoms, 10 bands, 413 irreducible k-points): 5 s on 4 vCPUs (Intel Xeon).", "Together these used 47 vCPU-minutes."]}}